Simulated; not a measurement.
{"subject": "The ideal tensile strength of the Σ5 (310)[001] symmetric tilt boundary of Cu (fcc), with Te in place of Cu", "series": ["Tensile strength of the Σ5 (310)[001] symmetric tilt boundary of Cu (fcc) with guests, at 4.9 atoms per nm²", "Tensile strength of grain boundaries of Cu (fcc) with Te"], "method": "Plane-wave PAW DFT in VASP 6.6.1 (our patched build, which its runs name), at 0 K, without vibrations or spin–orbit coupling. A periodic bicrystal is stretched along its boundaries' normal, with its width held at the bulk's and no shear strain, and its atoms are relaxed at each step. The strength is the highest normal stress on that path. r²SCAN, PBEsol and RPBE each have a path of their own, on their own lattice and with their own random shaking. The cell is too small for a crack or a dislocation to start locally, so this is an ideal strength, far above a real one. The cell has 40 sites, is 3.6 Å across at its narrowest, and has two equivalent boundaries about 12 Å apart. Their starting form was proposed by a search on potentials, relaxed by DFT in our DFT code, and scaled to VASP's lattice. Strains count from that clean cell's height. Each boundary has one Te atom for every 0.20 nm², started at the site that was lowest for it in a wider cell, though another may be lower at this coverage. Whether so much would gather there isn't tested. A large guest's path starts compressed, and that of a small one on a site may start stretched. The clean boundary is pulled in the same cell, which may be wider than its smallest repeat, and so weaker. The steps are of 3% strain, until the stress has fallen by a fifth, or for three steps after its highest. A bicrystal goes on past such a fall while it has slid more than it has opened, and for up to six steps after its highest while its stress is rising again. Two more, of 1.5% and 0.75%, then start from the highest point so far, and from any earlier peak that it fell a fifth from. Each step's start is shaken by 0.02 Å, and relaxed without symmetry, by an optimiser of ours, to 0.008 eV/Å, or until its stress is 30% under the highest. So a stress that is marked as not fully relaxed shows only where we stopped, and might have fallen to nothing. No test for saddles follows, and the highest point usually lies slightly past an instability. The datasets are Cu and Te, the cutoff is 450 eV, and the Gaussian smearing is 0.15 eV. The bicrystal's mesh is 8×5×1. Stresses are corrected for the basis's own (Pulay) stress, which was found from the bulk's energies, and is +0.9 GPa in r²SCAN. The k-points that are listed for the lattice's runs are counted before the crystal's symmetry reduced them. The paths have no spin.", "known_errors": "In our tests, other shaking and a finer k-mesh changed 15 strengths of six boundaries by a median 2%, but one by over 10% (Cu with Bi), and moved Cu's stresses before the peak by up to 9% of its strength, and Al's by about 5%. Merely rerunning an Ir boundary that rearranges changed its strength by up to 12%. Doubling the cell's narrow side lowered the strength of Mo's Σ5 (310) by 11%, and made the Σ3 (111) of Mo and W give way sooner too, but didn't change that of NiAl's Σ5 (310). A second code, our DFT code, with the unstretched cell's height and shear relaxed, gave seven r²SCAN strengths from 5% lower to 0.5% higher. ", "lab_check": "This sort passed its lab check, of the sign of a guest's effect in metals, but with no margin. By the median of two or three boundaries, r²SCAN had the right sign for 36 of 37 pairs of guest and metal that mechanical tests find embrittled, and for 4 of 6 that they find strengthened. Three of those six changes are within 2% of zero, and it wrongly has Th weaken Ir by about 30%. Two more pairs had too few values. Most of the measurements are loose, and the strengths' sizes are unchecked.", "the_clean_boundary": {"strain_percent_and_stress_GPa": {"r²SCAN": [[0.0, 1.0], [3.0, 5.9], [6.0, 10.0], [9.0, 12.5], [12.0, 15.1], [15.0, 17.3], [15.75, 17.5], [16.5, 10.7, "not fully relaxed"], [18.0, 11.9, "not fully relaxed"], [21.0, 11.5, "not fully relaxed"], [24.0, 10.8, "not fully relaxed"]], "PBEsol": [[0.0, 0.9], [3.0, 6.2], [6.0, 10.4], [9.0, 13.7], [12.0, 16.0], [15.0, 18.0], [16.5, 18.6], [17.25, 11.4, "not fully relaxed"], [18.0, 12.5, "not fully relaxed"]], "RPBE": [[0.0, 0.6], [3.0, 4.5], [6.0, 7.5], [9.0, 9.6], [12.0, 11.4], [15.0, 12.7], [15.75, 12.6], [16.5, 8.4, "not fully relaxed"], [18.0, 8.3, "not fully relaxed"]]}, "strength_GPa": {"r²SCAN": 17.5, "PBEsol": 18.6, "RPBE": 12.7}, "r²SCAN_at_the_highest_stress": {"mean_sideways_stress_GPa": 12.2, "shear_stress_on_the_plane_GPa": 0.0}, "r²SCAN_structures": {"most_stretched_bond": {"atoms": "Cu–Cu", "length_A": {"at_0_percent": 2.89, "at_the_highest_stress": 4.15}, "its_nearer_atom_from_a_boundary_A": 0.0}, "roomiest_hole": {"at_0_percent": {"radius_to_the_nearest_nucleus_A": 2.0, "that_atom's_first_distance_from_a_boundary_A": 2}, "at_the_highest_stress": {"radius_to_the_nearest_nucleus_A": 2.2, "that_atom's_first_distance_from_a_boundary_A": 1}, "at_24_percent_not_fully_relaxed": {"radius_to_the_nearest_nucleus_A": 3.0, "that_atom's_first_distance_from_a_boundary_A": 2}}, "largest_sideways_slip_between_neighbours_A": {"at_the_highest_stress": 0.2, "at_24_percent_not_fully_relaxed": 2.2}}}, "the_boundary_with_Te": {"strain_percent_and_stress_GPa": {"r²SCAN": [[0.0, -7.1], [3.0, -1.5], [6.0, 3.2], [9.0, 7.1], [12.0, 9.1], [15.0, 10.2], [15.75, 7.1, "not fully relaxed"], [16.5, 7.0, "not fully relaxed"], [18.0, 6.6, "not fully relaxed"]], "PBEsol": [[0.0, -6.8], [3.0, -1.0], [6.0, 4.0], [9.0, 8.1], [12.0, 11.0], [15.0, 12.1], [16.5, 12.4], [17.25, 12.4], [18.0, 8.2, "not fully relaxed"]], "RPBE": [[0.0, -5.2], [3.0, -0.9], [6.0, 2.8], [9.0, 5.8], [12.0, 7.8], [15.0, 9.1], [15.75, 6.1, "not fully relaxed"], [16.5, 6.2, "not fully relaxed"], [18.0, 5.9, "not fully relaxed"]]}, "strength_GPa": {"r²SCAN": 10.2, "PBEsol": 12.4, "RPBE": 9.1}, "r²SCAN_at_the_highest_stress": {"mean_sideways_stress_GPa": 7.0, "shear_stress_on_the_plane_GPa": 0.0}, "r²SCAN_structures": {"most_stretched_bond": {"atoms": "Cu–Cu", "length_A": {"at_0_percent": 2.57, "at_the_highest_stress": 3.73}, "its_nearer_atom_from_a_boundary_A": 0.0}, "roomiest_hole": {"at_0_percent": {"radius_to_the_nearest_nucleus_A": 2.0, "that_atom's_first_distance_from_a_boundary_A": 1}, "at_the_highest_stress": {"radius_to_the_nearest_nucleus_A": 2.2, "that_atom's_first_distance_from_a_boundary_A": 1}, "at_18_percent_not_fully_relaxed": {"radius_to_the_nearest_nucleus_A": 2.6, "that_atom's_first_distance_from_a_boundary_A": 0}}, "largest_sideways_slip_between_neighbours_A": {"at_the_highest_stress": 0.6, "at_18_percent_not_fully_relaxed": 0.6}}}, "result": {"strength_GPa": {"r²SCAN": 10.2, "PBEsol": 12.4, "RPBE": 9.1}, "change_from_the_clean_boundary_percent": {"r²SCAN": -41.7, "PBEsol": -33.0, "RPBE": -28.5}, "agreement": "The methods span 27% of the highest strength. In r²SCAN, PBEsol and RPBE it's weaker than the clean boundary."}, "structure": {"about": "The bicrystal at its highest stress, relaxed in r²SCAN, in Cartesian Å. Its boundaries began near 0.5 and 0.0 of its height.", "cell": [[3.583, 0.0, 0.0], [0.0, 5.665, 0.0], [0.0, 0.0, 26.811]], "atoms": ["Cu 0.88 0.99 -0.46", "Cu 0.91 2.74 1.58", "Cu 2.71 1.01 2.17", "Cu 0.92 5.00 2.88", "Cu 2.71 3.28 3.41", "Cu 0.91 1.62 3.95", "Cu 2.71 -0.07 4.62", "Cu 0.91 3.90 5.20", "Cu 2.71 2.22 5.82", "Cu 0.91 0.54 6.40", "Cu 2.71 4.51 7.02", "Cu 0.91 2.83 7.61", "Cu 2.71 1.15 8.22", "Cu 0.91 5.11 8.79", "Cu 2.71 3.41 9.46", "Cu 0.91 1.73 10.00", "Cu 2.71 0.05 10.56", "Cu 0.91 4.04 11.19", "Cu 2.71 2.35 11.85", "Cu 2.71 4.68 12.95", "Cu 2.67 2.94 14.98", "Cu 0.88 4.66 15.57", "Cu 2.67 0.68 16.29", "Cu 0.88 2.39 16.82", "Cu 2.67 4.05 17.36", "Cu 0.87 5.74 18.02", "Cu 2.67 1.78 18.61", "Cu 0.88 3.46 19.22", "Cu 2.67 5.13 19.81", "Cu 0.88 1.16 20.43", "Cu 2.67 2.84 21.01", "Cu 0.88 4.52 21.63", "Cu 2.67 0.56 22.19", "Cu 0.88 2.26 22.87", "Cu 2.67 3.94 23.41", "Cu 0.88 5.63 23.97", "Cu 2.67 1.63 24.60", "Cu 0.88 3.32 25.26", "Te 0.92 1.10 13.75", "Te 2.69 4.57 0.35"]}, "run_times": ["r²SCAN stresses of the perfect crystal, for its lattice, in VASP (1 atoms): 138 s on 16 vCPUs (AMD EPYC).", "PBEsol stresses of the perfect crystal, for its lattice, in VASP (1 atoms): 50 s on 16 vCPUs (AMD EPYC).", "RPBE stresses of the perfect crystal, for its lattice, in VASP (1 atoms): 86 s on 16 vCPUs (AMD EPYC).", "r²SCAN relaxation in VASP, 20 runs (40 atoms): 963 to 7,434 s each on 32 vCPUs (AMD EPYC, Intel Xeon).", "PBEsol relaxation in VASP, 18 runs (40 atoms): 345 to 6,182 s each on 32 vCPUs (AMD EPYC, Intel Xeon).", "RPBE relaxation in VASP, 18 runs (40 atoms): 583 to 2,594 s each on 32 vCPUs (AMD EPYC, Intel Xeon)."]}